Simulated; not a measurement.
{"material": "C2/c LaNbO₄(010) on I4₁/amd HfSiO₄(110)", "family": "junctions of semiconductors and insulators", "design": {"substrate": "HfSiO4", "film": "LaNbO4", "fit": 1}, "method": "One abrupt interface between two stoichiometric slabs in vacuum, at 0 K, with the film strained to the substrate. Indices are on the axes of each space group's standard setting. Each crystal was relaxed beforehand in r²SCAN+rVV10 in VASP. The learned potential PET-MAD ranked its faces and endings, and with D3 chose the arrangement, and but for magnetic metals and some other magnets set the film's thinning and inner displacements and each slab's far face, which DFT holds as they are. r²SCAN+rVV10 in our DFT code (PAW, 480 eV, dipole correction) relaxed up to 6 Å on each side of the interface, and the same atoms of each slab alone, for up to three pairs of endings. The values are those of the pair with the highest work of separation less the cost of its two cuts, which is the potential's less what the bare slabs gain in DFT. Band edges are those of the unstrained bulk crystals in HSE06, plus any spin–orbit shift from r²SCAN in VASP, lined up by the atoms' potentials in each slab's middle, and followed to the interface along any field there.", "check_against_measurements": {"summary": "The valence offsets were compared with published measurements on 103 pairs, whatever face was measured, and the conduction offsets on 40, many of them derived from measured gaps. They were 0.91 and 0.93 eV off (root mean square). Half of the valence offsets were within 0.38 eV, but 19 missed by over 1 eV, and the worst by 3.9 eV. Sorted afterwards, those with a face that is said to be made neutral by a partly filled plane, or with a warning of a field, did no better than predicting no change, and those with a gap of over 6 eV were about 1.2 eV off. The work and the dipole are unchecked. About a fifth of the library was added after this comparison: most of its magnets, ordered alloys and semimetals, every crystal of over 24 atoms, and those with Pr, Nd or a noble gas.", "properties": {"valence offset": {"bar": "missed, with a mean error in a change of 0.92 eV, against a bar of 0.35 and 1.76 for predicting no change", "least_change_taken_as_resolved": "0.95 eV"}, "conduction offset": {"bar": "missed, with a mean error in a change of 0.70 eV, against a bar of 0.35 and 1.42 for predicting no change", "least_change_taken_as_resolved": "0.95 eV"}}}, "known_limit": "Our DFT code often warns that a k-mesh, which is shifted off Γ, lacks the crystal's symmetry. For 107 bulk crystals with that warning, the HSE06 gaps were within 0.1 eV of VASP's. Its effect on the slabs is untested.", "warnings": ["Nothing tests how far the two crystals would react in time, or whether this interface could be grown. Other faces, endings or oxygen contents can give very different values."], "caution": "Some of these results are doubtful; see the notes after them.", "substrate": {"formula": "HfSiO4", "space_group": "I4_1/amd", "lattice_lengths_A": [6.557, 6.557, 5.963], "face": "(110)", "cells_in_the_ending": 1, "outer_planes_before_relaxing": "O₂, HfSi at 0.9 Å, O₂ at 1.7 Å, O₂ at 2.3 Å", "on_the_relaxed_bare_face": "each element's outermost atom lies at a depth of 0.0 Å for O, 0.8 Å for Si and 1.0 Å for Hf", "hse06_gap_eV": 7.29, "r2scan_rvv10_gap_without_spin_orbit_coupling_eV": 6.06, "spin_orbit_coupling_included": true, "bare_ionisation_energy_eV": 9.47, "bare_electron_affinity_eV": 2.18}, "film": {"formula": "LaNbO4", "space_group": "C2/c", "lattice_lengths_A": [7.321, 11.467, 5.193], "face": "(010)", "cells_in_the_ending": 1, "outer_planes_before_relaxing": "O₂, La at 0.9 Å, Nb at 1.2 Å, O₂ at 2.0 Å", "on_the_relaxed_bare_face": "each element's outermost atom lies at a depth of 0.0 Å for O, 0.9 Å for La and 1.2 Å for Nb", "note": "The lattice lengths are the unstrained crystal's, and the bare levels the strained film's.", "hse06_gap_eV": 5.26, "r2scan_rvv10_gap_without_spin_orbit_coupling_eV": 4.21, "spin_orbit_coupling_included": true, "bare_ionisation_energy_eV": 7.91, "bare_electron_affinity_eV": 2.64}, "fit": "2 cells of LaNbO₄(010) on 2 of HfSiO₄(110), with [101] along [1-1-1], in 55.3 Å² and 192 atoms; the film is strained by −0.5% and −3.4% in the plane and +1.7% along its normal", "values": {"valence_offset_eV": 0.84, "conduction_offset_eV": -1.19, "work_of_separation_J_per_m2": 1.0, "shortest_distance_across_A": 2.03, "interface_dipole_eV": -0.72, "alignment": "straddling (type I), with the lower conduction edge in LaNbO₄ and the higher valence edge in LaNbO₄"}, "standard_errors": {}, "definitions": {"valence_offset_eV": "The film's valence edge less the substrate's.", "conduction_offset_eV": "The film's conduction edge less the substrate's.", "work_of_separation_J_per_m2": "The energy to part the interface into two relaxed slabs, with the film still strained.", "shortest_distance_across_A": "The shortest distance between an atom of the substrate and one of the film.", "interface_dipole_eV": "How far joining raises the film's levels against the substrate's, from where a common vacuum level puts them."}, "search": ["the learned potential PET-MAD, with D3's dispersion, relaxed 32 placings, and has a work of separation of 1.06 J/m² for this one", "HfSiO₄ ends, before relaxing and in one cell of its face, in O₂, HfSi at 0.9 Å, O₂ at 1.7 Å, O₂ at 2.3 Å", "LaNbO₄ ends, before relaxing and in one cell of its face, in O₂, La at 0.9 Å, Nb at 1.2 Å, O₂ at 2.0 Å"], "other_endings": [], "bonding": "shortest distance across 2.03 Å (O–Hf, the film's atom first); contacts within 1.17 times their covalent radii and 0.7 Å of both atoms' shortest: O–Hf 5.4 per nm² at 2.03–2.20 Å, Nb–O 1.8 per nm² at 2.09 Å, La–O 5.4 per nm² at 2.56–2.85 Å, La–Si 3.6 per nm² at 3.14–3.22 Å", "structure": {"cell_A": [[5.512, 0.0, 0.0], [0.937, 10.03, 0.0], [0.0, 0.0, 56.0]], "symbols": "O O Hf Si O O O O Hf Si O O O O Hf Si O O O O Hf Si O O O O Hf Si O O O O Hf Si O O O O Hf Si O O O O Hf Si O O O O Hf Si O O O O Hf Si O O O O Hf Si O O O O Hf Si O O O O Hf Si O O O O Hf Si O O O O Hf Si O O O O Hf Si O O O O La Nb O O O O Nb La O O O O La Nb O O O O Nb La O O O O La Nb O O O O Nb La O O O O La Nb O O O O Nb La O O O O La Nb O O O O Nb La O O O O La Nb O O O O Nb La O O O O La Nb O O O O Nb La O O O O La Nb O O O O Nb La O O", "substrate_atoms": 96, "positions_from_the_learned_potential_A": [[4.17, 1.08, 7.35], [4.59, 3.93, 7.34], [3.69, 10.03, 8.4], [4.37, 2.51, 8.14], [3.02, 2.21, 9.09], [5.7, 2.81, 9.11], [1.32, 0.43, 9.78], [1.9, 4.59, 9.79], [1.61, 2.51, 10.6], [5.51, 0.0, 10.64], [5.38, 1.36, 11.49], [3.36, 3.65, 11.49], [0.61, 3.65, 12.08], [2.62, 1.36, 12.08], [4.37, 2.51, 12.95], [2.76, -0.0, 12.95], [4.68, 4.57, 13.8], [4.06, 0.44, 13.8], [2.92, 2.95, 14.41], [0.31, 2.07, 14.41], [5.51, -0.0, 15.26], [1.61, 2.51, 15.26], [1.47, 3.88, 16.12], [1.75, 1.14, 16.12], [4.51, 1.14, 16.72], [4.23, 3.88, 16.72], [2.76, -0.0, 17.58], [4.37, 2.51, 17.58], [3.06, 2.07, 18.44], [5.67, 2.95, 18.44], [1.3, 0.44, 19.04], [1.92, 4.57, 19.04], [1.61, 2.51, 19.9], [5.51, -0.0, 19.9], [5.37, 1.37, 20.77], [3.37, 3.66, 20.8], [0.6, 3.62, 21.45], [2.59, 1.41, 21.41], [4.37, 2.56, 22.27], [2.76, 0.02, 22.21], [4.67, 4.58, 23.17], [4.1, 0.51, 23.01], [3.01, 2.94, 23.84], [0.42, 1.92, 24.04], [6.41, 9.93, 24.41], [1.76, 2.54, 24.8], [1.32, 3.96, 25.4], [2.27, 1.54, 25.99], [1.88, 6.09, 7.35], [2.3, 8.94, 7.34], [5.98, 5.01, 8.4], [2.08, 7.52, 8.14], [0.73, 7.23, 9.09], [3.42, 7.83, 9.11], [4.54, 5.44, 9.78], [5.12, 9.61, 9.79], [4.84, 7.52, 10.6], [3.22, 5.02, 10.64], [3.09, 6.38, 11.49], [1.07, 8.67, 11.49], [3.83, 8.67, 12.08], [5.84, 6.38, 12.08], [2.08, 7.52, 12.95], [5.98, 5.02, 12.95], [2.39, 9.59, 13.8], [1.77, 5.46, 13.8], [6.14, 7.96, 14.41], [3.53, 7.08, 14.41], [3.22, 5.02, 15.26], [4.84, 7.52, 15.26], [4.7, 8.89, 16.12], [4.98, 6.15, 16.12], [2.22, 6.15, 16.72], [1.94, 8.89, 16.72], [5.98, 5.02, 17.58], [2.08, 7.52, 17.58], [0.78, 7.08, 18.44], [3.38, 7.96, 18.44], [4.53, 5.46, 19.04], [5.15, 9.59, 19.04], [4.84, 7.52, 19.9], [3.22, 5.02, 19.9], [3.08, 6.39, 20.73], [1.08, 8.67, 20.77], [3.84, 8.7, 21.34], [5.82, 6.34, 21.36], [2.09, 7.48, 22.16], [5.96, 5.01, 22.29], [2.48, 9.57, 23.15], [1.78, 5.45, 23.08], [6.21, 7.86, 23.63], [3.52, 7.06, 23.57], [3.13, 5.12, 24.66], [4.81, 7.53, 24.42], [4.76, 8.98, 25.11], [4.84, 6.33, 25.48], [4.41, 6.15, 48.66], [0.88, 4.16, 48.66], [2.41, 2.64, 47.78], [5.4, 5.15, 47.5], [4.05, 4.0, 46.71], [1.24, 6.3, 46.71], [1.07, 3.72, 45.91], [3.75, 1.57, 45.91], [5.16, 2.64, 45.17], [2.64, 5.15, 44.78], [0.35, 1.44, 43.95], [4.46, 3.85, 43.95], [1.71, 3.84, 42.87], [3.11, 1.45, 42.87], [5.4, 5.15, 42.02], [2.41, 2.64, 41.65], [1.02, 1.59, 40.86], [3.8, 3.7, 40.86], [4.03, 6.21, 40.12], [1.25, 4.09, 40.12], [2.64, 5.15, 39.33], [5.16, 2.64, 38.96], [3.35, 3.96, 38.11], [1.94, 6.35, 38.11], [4.7, 6.35, 37.04], [0.59, 3.95, 37.04], [2.41, 2.64, 36.19], [5.4, 5.15, 35.82], [4.01, 4.1, 35.03], [1.28, 6.2, 35.03], [1.04, 3.7, 34.3], [3.77, 1.59, 34.3], [5.16, 2.64, 33.5], [2.64, 5.15, 33.13], [0.36, 1.45, 32.28], [4.46, 3.84, 32.28], [1.72, 3.82, 31.11], [3.01, 1.41, 31.11], [5.41, 5.17, 30.33], [2.38, 2.62, 29.86], [0.94, 1.61, 29.0], [3.85, 3.62, 29.13], [4.15, 6.18, 28.49], [1.3, 4.03, 28.38], [2.68, 5.23, 27.74], [5.12, 2.63, 27.21], [3.7, 4.19, 26.44], [2.15, 6.26, 26.3], [3.94, 1.13, 48.66], [1.35, 9.17, 48.66], [2.88, 7.66, 47.78], [4.93, 0.13, 47.5], [4.52, 9.02, 46.71], [0.77, 1.28, 46.71], [1.54, 8.73, 45.91], [4.21, 6.58, 45.91], [5.63, 7.66, 45.17], [2.17, 0.13, 44.78], [0.82, 6.45, 43.95], [4.93, 8.87, 43.95], [2.17, 8.86, 42.87], [3.58, 6.46, 42.87], [4.93, 0.14, 42.02], [2.88, 7.66, 41.65], [1.49, 6.6, 40.86], [4.27, 8.71, 40.86], [3.56, 1.19, 40.12], [1.72, 9.11, 40.12], [2.17, 0.13, 39.33], [5.63, 7.66, 38.96], [3.82, 8.97, 38.11], [1.47, 1.33, 38.11], [4.23, 1.33, 37.04], [1.06, 8.97, 37.04], [2.88, 7.66, 36.19], [4.93, 0.13, 35.82], [4.48, 9.11, 35.03], [0.81, 1.19, 35.03], [1.51, 8.71, 34.3], [4.24, 6.6, 34.3], [5.63, 7.66, 33.5], [2.17, 0.13, 33.13], [0.83, 6.46, 32.28], [4.93, 8.86, 32.28], [2.2, 8.81, 31.33], [3.5, 6.35, 31.21], [4.95, 0.16, 30.39], [2.93, 7.7, 30.04], [1.61, 6.52, 29.08], [4.57, 8.45, 29.56], [3.46, 1.1, 28.39], [1.78, 9.09, 28.79], [1.95, 0.2, 27.55], [5.7, 7.78, 27.41], [3.55, 8.67, 27.1], [0.21, 0.15, 26.41]], "relaxed_positions_A": [[4.17, 1.08, 7.35], [4.59, 3.93, 7.34], [3.69, 10.03, 8.4], [4.37, 2.51, 8.14], [3.02, 2.21, 9.09], [5.7, 2.81, 9.11], [1.32, 0.43, 9.78], [1.9, 4.59, 9.79], [1.61, 2.51, 10.6], [5.51, 0.0, 10.64], [5.38, 1.36, 11.49], [3.36, 3.65, 11.49], [0.61, 3.65, 12.08], [2.62, 1.36, 12.08], [4.37, 2.51, 12.95], [2.76, 0.0, 12.95], [4.68, 4.57, 13.8], [4.06, 0.44, 13.8], [2.92, 2.95, 14.41], [0.31, 2.07, 14.41], [5.51, 0.0, 15.26], [1.61, 2.51, 15.26], [1.47, 3.88, 16.12], [1.75, 1.14, 16.12], [4.51, 1.14, 16.72], [4.23, 3.88, 16.72], [2.76, 0.0, 17.58], [4.37, 2.51, 17.58], [3.06, 2.07, 18.44], [5.67, 2.95, 18.44], [1.3, 0.44, 19.04], [1.92, 4.57, 19.04], [1.61, 2.51, 19.9], [5.51, 0.0, 19.9], [5.37, 1.37, 20.76], [3.37, 3.66, 20.79], [0.6, 3.62, 21.44], [2.58, 1.41, 21.39], [4.37, 2.56, 22.28], [2.76, 0.02, 22.2], [4.68, 4.56, 23.17], [4.11, 0.51, 22.99], [2.99, 2.93, 23.81], [0.4, 1.92, 24.03], [6.4, 9.93, 24.4], [1.75, 2.55, 24.79], [1.31, 3.96, 25.38], [2.24, 1.55, 25.98], [1.88, 6.09, 7.35], [2.3, 8.94, 7.34], [5.98, 5.01, 8.4], [2.08, 7.52, 8.14], [0.73, 7.23, 9.09], [3.42, 7.83, 9.11], [4.54, 5.44, 9.78], [5.12, 9.61, 9.79], [4.84, 7.52, 10.6], [3.22, 5.02, 10.64], [3.09, 6.38, 11.49], [1.07, 8.67, 11.49], [3.83, 8.67, 12.08], [5.84, 6.38, 12.08], [2.08, 7.52, 12.95], [5.98, 5.02, 12.95], [2.39, 9.59, 13.8], [1.77, 5.46, 13.8], [6.14, 7.96, 14.41], [3.53, 7.08, 14.41], [3.22, 5.02, 15.26], [4.84, 7.52, 15.26], [4.7, 8.89, 16.12], [4.98, 6.15, 16.12], [2.22, 6.15, 16.72], [1.94, 8.89, 16.72], [5.98, 5.02, 17.58], [2.08, 7.52, 17.58], [0.78, 7.08, 18.44], [3.38, 7.96, 18.44], [4.53, 5.46, 19.04], [5.15, 9.59, 19.04], [4.84, 7.52, 19.9], [3.22, 5.02, 19.9], [3.08, 6.4, 20.72], [1.08, 8.66, 20.76], [3.85, 8.7, 21.33], [5.81, 6.35, 21.36], [2.09, 7.49, 22.16], [5.96, 5.01, 22.28], [2.46, 9.56, 23.12], [1.79, 5.45, 23.06], [6.23, 7.85, 23.65], [3.54, 7.06, 23.55], [3.12, 5.14, 24.67], [4.81, 7.53, 24.41], [4.73, 9.0, 25.05], [4.83, 6.34, 25.48], [4.43, 6.14, 48.69], [0.89, 4.14, 48.69], [2.42, 2.63, 47.81], [5.41, 5.14, 47.53], [4.06, 3.99, 46.74], [1.26, 6.28, 46.74], [1.08, 3.7, 45.94], [3.76, 1.55, 45.94], [5.18, 2.63, 45.2], [2.66, 5.14, 44.8], [0.37, 1.42, 43.98], [4.48, 3.84, 43.98], [1.72, 3.83, 42.9], [3.13, 1.43, 42.9], [5.41, 5.14, 42.05], [2.42, 2.63, 41.68], [1.03, 1.58, 40.89], [3.82, 3.68, 40.89], [4.05, 6.19, 40.15], [1.27, 4.08, 40.15], [2.66, 5.14, 39.36], [5.18, 2.63, 38.99], [3.36, 3.94, 38.14], [1.95, 6.34, 38.14], [4.71, 6.34, 37.07], [0.61, 3.94, 37.07], [2.42, 2.63, 36.22], [5.41, 5.14, 35.85], [4.02, 4.08, 35.06], [1.29, 6.19, 35.06], [1.06, 3.69, 34.33], [3.79, 1.57, 34.32], [5.18, 2.63, 33.53], [2.66, 5.14, 33.16], [0.37, 1.44, 32.31], [4.48, 3.83, 32.31], [1.72, 3.8, 31.11], [3.03, 1.4, 31.1], [5.43, 5.17, 30.36], [2.39, 2.61, 29.86], [0.94, 1.6, 29.01], [3.84, 3.65, 29.1], [4.16, 6.18, 28.48], [1.3, 4.03, 28.38], [2.71, 5.21, 27.75], [5.14, 2.62, 27.21], [3.7, 4.18, 26.41], [2.16, 6.25, 26.3], [3.96, 1.12, 48.69], [1.36, 9.16, 48.69], [2.89, 7.64, 47.81], [4.95, 0.12, 47.53], [4.53, 9.01, 46.74], [0.79, 1.27, 46.74], [1.55, 8.72, 45.94], [4.23, 6.57, 45.94], [5.65, 7.65, 45.2], [2.19, 0.12, 44.8], [0.84, 6.44, 43.98], [4.95, 8.85, 43.98], [2.19, 8.84, 42.9], [3.6, 6.45, 42.9], [4.95, 0.12, 42.05], [2.89, 7.64, 41.68], [1.5, 6.59, 40.89], [4.28, 8.7, 40.89], [3.58, 1.18, 40.15], [1.74, 9.1, 40.15], [2.19, 0.12, 39.36], [5.65, 7.64, 38.99], [3.83, 8.96, 38.14], [1.49, 1.32, 38.14], [4.24, 1.32, 37.07], [1.08, 8.96, 37.07], [2.89, 7.65, 36.22], [4.95, 0.12, 35.85], [4.49, 9.1, 35.06], [0.83, 1.18, 35.06], [1.52, 8.7, 34.33], [4.26, 6.59, 34.32], [5.65, 7.64, 33.53], [2.19, 0.12, 33.16], [0.84, 6.45, 32.31], [4.94, 8.84, 32.31], [2.22, 8.8, 31.33], [3.51, 6.33, 31.2], [4.98, 0.15, 30.42], [2.96, 7.69, 30.04], [1.64, 6.5, 29.08], [4.59, 8.44, 29.55], [3.46, 1.11, 28.38], [1.81, 9.07, 28.78], [1.96, 0.19, 27.55], [5.75, 7.75, 27.4], [3.59, 8.69, 27.07], [0.21, 0.12, 26.41]], "largest_force_eV_per_A": 0.024}, "notes_on_the_results": {"warnings": ["The joined cell has rearranged, moving an atom of O in LaNbO₄ by 1.8 Å, and another search could end elsewhere."]}, "run_times": ["structure search with the learned potential PET-MAD and D3 (192 atoms): 459 s on 16 vCPUs (AMD EPYC).", "r²SCAN+rVV10 potentials and edges of a bulk crystal in our DFT code, 2 runs (12 atoms): 7 s each on 16 vCPUs (AMD EPYC).", "HSE06 band edges of a bulk crystal in our DFT code, 2 runs (12 atoms): 18 to 29 s each on 16 vCPUs (Intel Xeon).", "r²SCAN+rVV10 relaxation of a slab in our DFT code, 3 runs (96 to 192 atoms): 145 to 1,047 s each on 16 vCPUs (AMD EPYC).", "r²SCAN+rVV10 single point of a slab in our DFT code, 3 runs (96 to 192 atoms): 39 to 167 s each on 16 vCPUs (AMD EPYC, Intel Xeon)."]}